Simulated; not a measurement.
{"property": "how strain changes a point defect's energies", "host": "zinc-blende BAs", "formula": "BAs", "defect": "Be on a site of B paired with an interstitial H", "symbol": "Be_B–H_i", "method": "Plane-wave PAW DFT, in a supercell of 256 sites with one k-point away from Γ, Gaussian smearing of 0.01 eV and no symmetry, at 0 K and without vibrations, dispersion or spin–orbit coupling. Each charge starts from its own lowest site, structure and spin, which a search of many sites, rebonded shapes and random moves had found in r²SCAN and HSE06, without strain and with an older build. HSE06 relaxed the atoms to 0.005 eV/Å without strain, and to 0.01 at each strain of the series. DD-r²SCAN and r²SCAN each moved the atoms again, without strain. Each method has its own lattice and elastic constants, and its cutoff's middle is 510 eV in HSE06, 570 eV in DD-r²SCAN and 570 eV in r²SCAN. DD-r²SCAN is a dielectric-dependent global hybrid on r²SCAN, whose 10.7% of exact exchange is the inverse of r²SCAN's optical permittivity. G₀W₀ gives only the slope of the host's gap, on r²SCAN's orbitals and lattice and among 6×6×6 k-points. Each relaxed cell was searched for lower electronic states. A strained one starts from the unstrained structure and magnetic order, so another form may come lower under strain. Dipoles come from the stress less the perfect supercell's, averaged over the defect's own symmetry. Charged formation energies have Kumagai and Oba's correction, with r²SCAN's static permittivity and its slope in the strain. Their dipoles take the band edge's own slope, in place of the program's estimated offset.", "known_error": "Against measurements, and as a share of their mean size, HSE06 missed the volumes of 12 dopants in Si, Ge, GaAs and diamond by 20% on average, the pressure shifts of 16 levels in Si, Ge, GaAs and InP by 19%, and the traceless dipoles of 6 defects in Si and diamond by 26%, with every clear sign right. Most of those levels' shifts are largely the band's own. No other host was checked, and so no oxide or nitride.", "definitions": "Strain and stress are positive in tension. The conventional cell's a lies along x and its b in the plane of x and y, and tensors are listed as xx, yy, zz, yz, xz and xy. The elastic dipole is minus the formation energy's slope in the strain, with the atoms' chemical potentials fixed. The relaxation volume is that energy's slope in the pressure, where 1 Å³ is 6.24 meV/GPa. It's the crystal's change of volume at a fixed number of sites. An atom's listed neighbours are only its nearest, and may leave out bonds that are over about a tenth longer. A charged defect's values depend on where its electrons go, and have the Fermi level tied to the valence band's top unless they name the conduction band. Where a strain splits either edge, dipoles and slopes take its mean, while the series takes the highest valence state and the lowest conduction one. Under biaxial strain the crystal is a film on the named plane with a free face, and under uniaxial stress a bar along the named direction with free sides, both by linear elasticity. Slopes are for the printed orientation under each equivalent plane or direction. The series takes at each sign the one that lowers the energy most, as if the defect could turn. Each charge is oriented and turned by itself, so the difference of two charges' printed slopes needn't be a level's.", "notes": ["At the charge -2: In the search this pair lay above its separated parts at every Fermi level, so it isn't bound, and would last only while they can't move."], "host_crystal": {"space_group": "F-43m", "a_b_c_Å": {"HSE06": [4.771, 4.771, 4.771], "DD-r²SCAN": [4.773, 4.773, 4.773], "r²SCAN": [4.784, 4.784, 4.784]}, "volume_per_atom_Å3": {"HSE06": 13.58, "DD-r²SCAN": 13.59, "r²SCAN": 13.69}, "bulk_modulus_GPa": {"HSE06": 146, "DD-r²SCAN": 145, "r²SCAN": 141}, "elastic_constants_in_HSE06_GPa": {"C11": 296, "C12": 70, "C44": 160}, "band_gap_eV": {"HSE06": 1.82, "DD-r²SCAN": 1.87, "r²SCAN": 1.38}, "gap_under_pressure_meV_per_GPa": {"HSE06": -6.6, "DD-r²SCAN": -6.5, "r²SCAN": -7.1, "G₀W₀": -5.5}, "dipole_to_add_per_unit_charge_for_the_conduction_band_in_HSE06_eV": [-1.0, -1.0, -1.0, 0.0, 0.0, 0.0]}, "states": [{"charge": 0, "net_spin_μB": 0, "structure_in_HSE06": {"point_group_within_0.04_Å": "m", "in_words": "One H lies between the sites, with 1 Be at 1.39 Å and 1 As at 1.61 Å. One Be has 1 H at 1.39 Å, 3 As at 2.10 to 2.18 Å and 1 As at 2.43 Å, and lies 0.16 Å from a site of B, which in the perfect crystal has 4 neighbours at a mean 2.07 Å.", "nearest_atoms_Å": ["H -0.68 0.12 -0.12", "Be 0.68 -0.12 0.12", "As -0.79 1.26 -1.26", "As -0.69 -1.32 1.32", "As 1.79 1.21 1.30", "As 1.79 -1.30 -1.21"]}, "Bader_charges_and_volumes_in_HSE06": "H -0.41 e and 5.0 Å³; Be +1.53 e and 2.3 Å³; the perfect host's As -0.20 e and 18.5 Å³; the perfect host's B +0.20 e and 8.7 Å³", "elastic_dipole_eV": {"HSE06": [9.2, 8.3, 8.3, 1.2, 0.5, -0.5], "DD-r²SCAN": [9.4, 8.4, 8.4, 1.2, 0.5, -0.5], "r²SCAN": [8.9, 8.0, 8.0, 1.2, 0.4, -0.4]}, "relaxation_volume_Å3": {"HSE06": 9.4, "DD-r²SCAN": 9.6, "r²SCAN": 9.5}, "slopes_of_the_formation_energy": {"meV_per_%_of_biaxial_strain": {"(0 0 1), (0 1 0)": {"HSE06": -135, "DD-r²SCAN": -139, "r²SCAN": -132}, "(1 0 0)": {"HSE06": -122, "DD-r²SCAN": -124, "r²SCAN": -120}}, "meV_per_%_of_strain_under_uniaxial_stress": {"[1 1 0], [1 0 -1]": {"HSE06": -61, "DD-r²SCAN": -63, "r²SCAN": -61}, "[1 -1 0], [1 0 1]": {"HSE06": -71, "DD-r²SCAN": -74, "r²SCAN": -69}, "[0 1 1]": {"HSE06": -72, "DD-r²SCAN": -73, "r²SCAN": -72}, "[0 1 -1]": {"HSE06": -47, "DD-r²SCAN": -49, "r²SCAN": -46}}}}, {"charge": -2, "net_spin_μB": 0, "structure_in_HSE06": {"point_group_within_0.04_Å": "m", "in_words": "One H lies between the sites, with 1 B at 1.20 Å. One Be has 1 H at 2.11 Å and 4 As at 2.12 to 2.15 Å, and lies on a site of B, which in the perfect crystal has 4 neighbours at a mean 2.07 Å. One B has 1 H at 1.20 Å and 3 As at 2.02 Å, and lies 0.73 Å from a site of B, which in the perfect crystal has 4 neighbours at a mean 2.07 Å.", "nearest_atoms_Å": ["B -0.89 -0.09 0.89", "H -0.19 0.59 0.19", "Be 1.09 -0.50 -1.09", "As -0.08 0.75 2.54", "As -0.12 -1.79 0.12", "As -2.54 0.75 0.08", "As 2.31 -1.71 -2.31", "As -0.18 0.75 -2.30", "As 2.30 0.75 0.18"]}, "Bader_charges_and_volumes_in_HSE06": "H -0.61 e and 4.5 Å³; Be +1.54 e and 2.2 Å³; B +0.73 e and 6.5 Å³", "elastic_dipole_eV": {"HSE06": [10.6, 11.2, 10.6, -2.8, -1.7, 2.8], "DD-r²SCAN": [10.8, 11.4, 10.8, -2.9, -1.7, 2.9], "r²SCAN": [10.4, 11.0, 10.4, -2.7, -1.6, 2.7]}, "relaxation_volume_Å3": {"HSE06": 11.8, "DD-r²SCAN": 12.1, "r²SCAN": 12.1}, "relaxation_volume_with_the_Fermi_level_at_the_conduction_band_Å3": {"HSE06": 14.0, "DD-r²SCAN": 14.2, "r²SCAN": 14.3}, "slopes_of_the_formation_energy": {"meV_per_%_of_biaxial_strain": {"(0 0 1), (1 0 0)": {"HSE06": -167, "DD-r²SCAN": -172, "r²SCAN": -166}, "(0 1 0)": {"HSE06": -158, "DD-r²SCAN": -162, "r²SCAN": -157}}, "meV_per_%_of_strain_under_uniaxial_stress": {"[1 1 0], [0 1 -1]": {"HSE06": -110, "DD-r²SCAN": -114, "r²SCAN": -110}, "[1 -1 0], [0 1 1]": {"HSE06": -53, "DD-r²SCAN": -55, "r²SCAN": -54}, "[1 0 -1]": {"HSE06": -95, "DD-r²SCAN": -97, "r²SCAN": -93}, "[1 0 1]": {"HSE06": -60, "DD-r²SCAN": -62, "r²SCAN": -61}}}}], "levels": [{"transition": "(0/-2)", "above_the_valence_band_eV": {"HSE06": 1.51, "DD-r²SCAN": 1.49, "r²SCAN": 1.21}, "growth_of_its_distance_from_the_valence_band_meV_per_GPa": {"HSE06": 8, "DD-r²SCAN": 8, "r²SCAN": 8}, "growth_of_its_distance_from_the_conduction_band_meV_per_GPa": {"HSE06": -14, "DD-r²SCAN": -14, "r²SCAN": -15}}], "agreement_of_the_methods": "Each of the defect's volumes and slopes has 3 methods. Of the 17 that aren't close to zero, they agree on every sign, and their range is a median 4% of the largest size. They agree on the order of the charges' volumes.", "series_in_HSE06": {"hydrostatic_pressure": {"volume_change_%": [-1.5, 0.0, 1.5], "pressure_GPa": [2.26, 0.0, -2.11], "band_gap_eV": [1.805, 1.819, 1.834], "charge_0": {"change_in_formation_energy_meV": [128, 0, -130], "mean_distance_from_H_to_its_1_nearest_Be_Å": [1.38, 1.391, 1.404], "mean_distance_from_Be_to_its_1_nearest_H_Å": [1.38, 1.391, 1.404]}, "charge_-2": {"change_in_formation_energy_meV": [162, 0, -162], "mean_distance_from_H_to_its_1_nearest_B_Å": [1.203, 1.202, 1.202], "mean_distance_from_Be_to_its_1_nearest_H_Å": [2.1, 2.112, 2.123]}, "(0/-2)_above_the_valence_band_eV": [1.528, 1.511, 1.495]}, "biaxial_strain_on_(0 0 1)_unless_another_is_named": {"strain_%": [-2.0, -1.0, 0.0, 1.0, 2.0], "stress_GPa": [-7.17, -3.45, 0.0, 3.2, 6.18], "volume_change_per_unit_strain": 1.52, "band_gap_eV": [1.548, 1.685, 1.819, 1.604, 1.396], "rise_of_the_valence_top_beyond_its_mean_slope_meV": [111, 53, 0, 99, 195], "what_spin–orbit_coupling_would_add_to_that_rise_meV": [-2, -1, 0, -34, -48], "charge_0": {"plane": ["(1 0 0)", "(1 0 0)", null, "(0 0 1)", "(0 0 1)"], "change_in_formation_energy_meV": [240, 121, 0, -139, -285], "mean_distance_from_H_to_its_1_nearest_Be_Å": [1.376, 1.383, 1.391, 1.406, 1.422], "mean_distance_from_Be_to_its_1_nearest_H_Å": [1.376, 1.383, 1.391, 1.406, 1.422]}, "charge_-2": {"plane": ["(0 1 0)", "(0 1 0)", null, "(0 0 1)", "(0 0 1)"], "change_in_formation_energy_meV": [84, 50, 0, -369, -735], "mean_distance_from_H_to_its_1_nearest_B_Å": [1.203, 1.202, 1.202, 1.202, 1.201], "mean_distance_from_Be_to_its_1_nearest_H_Å": [2.053, 2.082, 2.112, 2.114, 2.117]}, "(0/-2)_above_the_valence_band_eV": [1.433, 1.475, 1.511, 1.396, 1.286]}, "uniaxial_stress_along_[1 1 0]_unless_another_is_named": {"strain_%": [-1.0, 0.0, 1.0], "stress_GPa": [-3.36, 0.0, 3.17], "volume_change_per_unit_strain": 0.75, "band_gap_eV": [1.709, 1.819, 1.705], "rise_of_the_valence_top_beyond_its_mean_slope_meV": [70, 0, 48], "what_spin–orbit_coupling_would_add_to_that_rise_meV": [-27, 0, -14], "charge_0": {"direction": ["[0 1 -1]", null, "[0 1 1]"], "change_in_formation_energy_meV": [46, 0, -72], "mean_distance_from_H_to_its_1_nearest_Be_Å": [1.385, 1.391, 1.393], "mean_distance_from_Be_to_its_1_nearest_H_Å": [1.385, 1.391, 1.393]}, "charge_-2": {"direction": ["[1 -1 0]", null, "[1 1 0]"], "change_in_formation_energy_meV": [-89, 0, -210], "mean_distance_from_H_to_its_1_nearest_B_Å": [1.202, 1.202, 1.201], "mean_distance_from_Be_to_its_1_nearest_H_Å": [2.097, 2.112, 2.099]}, "(0/-2)_above_the_valence_band_eV": [1.443, 1.511, 1.442]}}, "run_times": ["HSE06 relaxation and search for lower states of the perfect supercell, in the DFT code (256 atoms): 62 s on one H200.", "HSE06 relaxation and search for lower states, in the DFT code, 2 runs (257 atoms): 69 to 73 s each on one H100.", "HSE06 relaxations and searches for lower states under strain of the perfect supercell, in the DFT code, 5 runs (256 atoms): 101 to 193 s each on one H200.", "HSE06 relaxations and searches for lower states under strain of the perfect supercell, in the DFT code, 2 runs (256 atoms): 123 to 202 s each on one H100.", "HSE06 relaxations and searches for lower states under strain, in the DFT code, 2 runs (257 atoms): 481 to 526 s each on one H100.", "HSE06 relaxations and searches for lower states under strain of the perfect supercell, in the DFT code (256 atoms): 5,594 s on 32 vCPUs (Intel Xeon).", "DD-r²SCAN relaxation and search for lower states of the perfect supercell, in the DFT code (256 atoms): 87 s on one H200.", "DD-r²SCAN relaxation and search for lower states, in the DFT code, 2 runs (257 atoms): 100 to 107 s each on one H100.", "r²SCAN relaxation and search for lower states of the perfect supercell, in the DFT code (256 atoms): 246 s on 32 vCPUs (AMD EPYC).", "r²SCAN relaxation and search for lower states, in the DFT code, 2 runs (257 atoms): 284 to 319 s each on 32 vCPUs (AMD EPYC 9755, Intel Xeon 6975P-C)."]}